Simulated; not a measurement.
{"series": "Adsorption of oxidants on amorphous Al₂O₃ with 7.2 OH per nm²", "what_changes": "the oxidant", "about": "These values are gathered from the members' own records, and the series may have further members that aren't given here. A pair of members is compared in the methods that have both. The methods disagree on it if two put it in opposite orders, each by more than any stated margin, and it's otherwise too close to tell if one is within that margin. Signs are counted likewise. A percentage is null where the mean size is within the margin. Agreement between methods doesn't show that they're right.", "quantities": [{"quantity": "adsorption energy, in eV", "methods_and_checks": ["Plane-wave PAW DFT, with one adsorbate in a periodic slab's cell. A learned potential proposed the poses, r²SCAN+rVV10 relaxed the best, and the other functionals took its lowest structure, which they relaxed again on metals and left as it was elsewhere, so another form may be lower in them. Each value is for the lowest structure found in which the adsorbate stays whole, counted from the clean slab and the free adsorbate, and is negative for binding. A member that reacted in every start, or in effect in its lowest structure, is missing. Reactions weren't searched for and no barrier was calculated, so a member with no remark on a lower product may be only metastable too. Members can also differ in their cell, as each one's coverage shows, and unlike surfaces in their slab's thickness and in how fully they're ended."], "members": [{"member": "H2O", "note": "0.9 per nm²; O bonded to the surface's Al at 2.18 Å, hydrogen-bonded, reaching below the outermost atoms; counted from a metastable form of the clean slab; its class is unchecked against measurements", "r²SCAN+rVV10": -0.96, "rev-vdW-DF2": -0.81, "RPBE-D3": -0.72, "HSE06-D3": -0.82, "ωB97M-V": -0.94}, {"member": "H2O2", "note": "0.9 per nm²; hydrogen-bonded, reaching below the outermost atoms; counted from a metastable form of the clean slab; its class is unchecked against measurements", "r²SCAN+rVV10": -1.35, "rev-vdW-DF2": -1.22, "RPBE-D3": -1.12, "HSE06-D3": -1.17, "ωB97M-V": -1.24}, {"member": "O2", "note": "0.9 per nm²; no bond to the surface, reaching below the outermost atoms; counted from a metastable form of the clean slab; its class is unchecked against measurements", "r²SCAN+rVV10": -0.22, "rev-vdW-DF2": -0.13, "RPBE-D3": -0.1, "HSE06-D3": -0.12, "ωB97M-V": -0.2}, {"member": "O3", "note": "0.9 per nm²; hydrogen-bonded, reaching below the outermost atoms; counted from a metastable form of the clean slab; its class is unchecked against measurements", "r²SCAN+rVV10": -0.63, "rev-vdW-DF2": -0.5, "RPBE-D3": -0.4, "HSE06-D3": -0.34, "ωB97M-V": -0.44}, {"member": "N2O", "note": "0.9 per nm²; hydrogen-bonded, reaching below the outermost atoms; counted from a metastable form of the clean slab; its class is unchecked against measurements", "r²SCAN+rVV10": -0.49, "rev-vdW-DF2": -0.37, "RPBE-D3": -0.35, "HSE06-D3": -0.42, "ωB97M-V": -0.49}, {"member": "CO2", "note": "0.9 per nm²; hydrogen-bonded, reaching below the outermost atoms; counted from a metastable form of the clean slab; the search also met a lower product of a reaction, at -0.72 eV in r²SCAN+rVV10; its class is unchecked against measurements", "r²SCAN+rVV10": -0.56, "rev-vdW-DF2": -0.42, "RPBE-D3": -0.42, "HSE06-D3": -0.48, "ωB97M-V": -0.55}], "agreement": {"margin": 0.05, "all methods": {"on_each_member's_sign": {"agree": 6, "disagree": 0}, "on_each_pair's_order": {"agree": 12, "disagree": 2, "too_close_to_tell": 1}}, "rev-vdW-DF2 against r²SCAN+rVV10": {"on_each_member's_sign": {"agree": 6, "disagree": 0}, "on_each_pair's_order": {"agree": 14, "disagree": 0, "too_close_to_tell": 1}, "mean_difference": 0.127, "mean_absolute_difference_as_percent_of_the_mean_size": 18.1, "mean_absolute_difference_in_changes_between_members_as_percent_of_their_mean_size": 5.0}, "RPBE-D3 against r²SCAN+rVV10": {"on_each_member's_sign": {"agree": 6, "disagree": 0}, "on_each_pair's_order": {"agree": 13, "disagree": 0, "too_close_to_tell": 2}, "mean_difference": 0.183, "mean_absolute_difference_as_percent_of_the_mean_size": 26.1, "mean_absolute_difference_in_changes_between_members_as_percent_of_their_mean_size": 13.5}, "HSE06-D3 against r²SCAN+rVV10": {"on_each_member's_sign": {"agree": 6, "disagree": 0}, "on_each_pair's_order": {"agree": 13, "disagree": 2}, "mean_difference": 0.143, "mean_absolute_difference_as_percent_of_the_mean_size": 20.4, "mean_absolute_difference_in_changes_between_members_as_percent_of_their_mean_size": 20.2}, "ωB97M-V against r²SCAN+rVV10": {"on_each_member's_sign": {"agree": 6, "disagree": 0}, "on_each_pair's_order": {"agree": 13, "disagree": 1, "too_close_to_tell": 1}, "mean_difference": 0.0583, "mean_absolute_difference_as_percent_of_the_mean_size": 8.3, "mean_absolute_difference_in_changes_between_members_as_percent_of_their_mean_size": 17.5}}}]}